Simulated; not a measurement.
{"series": "Adsorption of ammonia and the methylamines on hydroxylated α-Al₂O₃(0001), with 15.3 bridging OH per nm², beyond DFT", "what_changes": "the number of methyl groups", "about": "These values are gathered from the members' own records, and the series may have further members that aren't given here. A pair of members is compared in the methods that have both. The methods disagree on it if two put it in opposite orders, each by more than any stated margin, and it's otherwise too close to tell if one is within that margin. Signs are counted likewise. A percentage is null where the mean size is within the margin. Agreement between methods doesn't show that they're right.", "quantities": [{"quantity": "adsorption energy, in eV", "methods_and_checks": ["Plane-wave PAW DFT, with one adsorbate in a periodic slab's cell. A learned potential proposed the poses, r²SCAN+rVV10 relaxed the best, and the other functionals took its lowest structure, which they relaxed again on metals and left as it was elsewhere, so another form may be lower in them. Each value is for the lowest structure found in which the adsorbate stays whole, counted from the clean slab and the free adsorbate, and is negative for binding. A member that reacted in every start, or in effect in its lowest structure, is missing. Reactions weren't searched for and no barrier was calculated, so a member with no remark on a lower product may be only metastable too. Members can also differ in their cell, as each one's coverage shows, and unlike surfaces in their slab's thickness and in how fully they're ended. The methods beyond DFT are single points on r²SCAN+rVV10's structures. The RPA takes the whole slab and PBEsol's orbitals, and rSE adds renormalised single excitations. A CCSD(T)-corrected value is RPA+rSE's on the slab, or failing that r²SCAN+rVV10's, plus CCSD(T)'s difference from it on a capped cluster."], "members": [{"member": "NH3", "note": "0.7 per nm²; hydrogen-bonded; in r²SCAN+rVV10 its class is unchecked against measurements; in RPA+rSE its class is unchecked against measurements", "RPA+rSE": -0.5, "RPA": -0.34, "r²SCAN+rVV10": -0.54, "rev-vdW-DF2": -0.51, "RPBE-D3": -0.52, "HSE06-D3": -0.56, "ωB97M-V": -0.47}, {"member": "MeNH2", "note": "0.7 per nm²; hydrogen-bonded; in r²SCAN+rVV10 its class is unchecked against measurements; in RPA+rSE its class is unchecked against measurements", "RPA+rSE": -0.53, "RPA": -0.41, "r²SCAN+rVV10": -0.57, "rev-vdW-DF2": -0.54, "RPBE-D3": -0.56, "HSE06-D3": -0.58, "ωB97M-V": -0.56}, {"member": "HNMe2", "note": "0.7 per nm²; hydrogen-bonded; in r²SCAN+rVV10 its class is unchecked against measurements; in RPA+rSE its class is unchecked against measurements", "RPA+rSE": -0.58, "RPA": -0.46, "r²SCAN+rVV10": -0.63, "rev-vdW-DF2": -0.6, "RPBE-D3": -0.63, "HSE06-D3": -0.65, "ωB97M-V": -0.62}], "agreement": {"margin": 0.05, "all methods": {"on_each_member's_sign": {"agree": 3, "disagree": 0}, "on_each_pair's_order": {"agree": 1, "disagree": 0, "too_close_to_tell": 2}}, "RPA against RPA+rSE": {"on_each_member's_sign": {"agree": 3, "disagree": 0}, "on_each_pair's_order": {"agree": 1, "disagree": 0, "too_close_to_tell": 2}, "mean_difference": 0.133, "mean_absolute_difference_as_percent_of_the_mean_size": 24.8, "mean_absolute_difference_in_changes_between_members_as_percent_of_their_mean_size": 50.0}, "r²SCAN+rVV10 against RPA+rSE": {"on_each_member's_sign": {"agree": 3, "disagree": 0}, "on_each_pair's_order": {"agree": 1, "disagree": 0, "too_close_to_tell": 2}, "mean_difference": -0.0433, "mean_absolute_difference_as_percent_of_the_mean_size": 8.1, "mean_absolute_difference_in_changes_between_members_as_percent_of_their_mean_size": 12.5}, "rev-vdW-DF2 against RPA+rSE": {"on_each_member's_sign": {"agree": 3, "disagree": 0}, "on_each_pair's_order": {"agree": 1, "disagree": 0, "too_close_to_tell": 2}, "mean_difference": -0.0133, "mean_absolute_difference_as_percent_of_the_mean_size": 2.5, "mean_absolute_difference_in_changes_between_members_as_percent_of_their_mean_size": 12.5}, "RPBE-D3 against RPA+rSE": {"on_each_member's_sign": {"agree": 3, "disagree": 0}, "on_each_pair's_order": {"agree": 1, "disagree": 0, "too_close_to_tell": 2}, "mean_difference": -0.0333, "mean_absolute_difference_as_percent_of_the_mean_size": 6.2, "mean_absolute_difference_in_changes_between_members_as_percent_of_their_mean_size": 37.5}, "HSE06-D3 against RPA+rSE": {"on_each_member's_sign": {"agree": 3, "disagree": 0}, "on_each_pair's_order": {"agree": 1, "disagree": 0, "too_close_to_tell": 2}, "mean_difference": -0.06, "mean_absolute_difference_as_percent_of_the_mean_size": 11.2, "mean_absolute_difference_in_changes_between_members_as_percent_of_their_mean_size": 25.0}, "ωB97M-V against RPA+rSE": {"on_each_member's_sign": {"agree": 3, "disagree": 0}, "on_each_pair's_order": {"agree": 1, "disagree": 0, "too_close_to_tell": 2}, "mean_difference": -0.0133, "mean_absolute_difference_as_percent_of_the_mean_size": 6.2, "mean_absolute_difference_in_changes_between_members_as_percent_of_their_mean_size": 87.5}}}]}